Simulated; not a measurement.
{"property": "nucleation of a metal on a surface: a small cluster, flat against heaped", "metal": "Ag", "atoms": 6, "substrate": "α-cristobalite SiO₂(101) with 4.9 F per nm²", "series": ["Ag clusters on α-cristobalite SiO₂(101) with 4.9 F per nm², by the number of atoms", "Clusters of 6 atoms on α-cristobalite SiO₂(101) with 4.9 F per nm², by the metal", "Clusters of 6 Ag atoms, by the substrate"], "slab": "The slab was cut from the bulk crystal, with two sheets of tetrahedra. Its lowest layers are held at the bulk's places, and their cut bonds are capped with H. Its top was annealed with the learned potential PET-MAD-S 1.6, and r²SCAN+rVV10 then chose among several forms. Its cell has 104 atoms.", "method": "Plane-wave PAW DFT, with a dipole correction, a 2×2 k-mesh and 0.03 eV of Gaussian smearing, from which the energies are extrapolated to none. r²SCAN+rVV10 (cutoff 570 eV) chose the structures. PBEsol (510 eV) and rev-vdW-DF2 (510 eV) relaxed those again wherever they give a value, with no wider search. All are on r²SCAN+rVV10's lattice. HSE06+D3(BJ) (510 eV) gives single points on r²SCAN+rVV10's structures. In the DFT code each final energy had a search for lower electronic states with collinear spins, which doesn't try every magnetic order. There is no spin–orbit, zero-point or thermal term, and no vibrations were calculated. The free atom is in each method's lowest state, which needn't be the real atom's.", "search": "The learned potentials PET-MAD-S v1.6.0 and PET-OMat-S v1.0.0 (with D3) and a third one relaxed 490 random, grown and altered starts, and any that split or came within 4.3 Å of its periodic image was dropped. r²SCAN+rVV10 at 450 eV on a 1×1 k-mesh shifted off Γ began to relax 20 of their low structures, and went on with 8, of which 4 had the full settings. A potential also chose some of the relaxations' steps, but every structure here ends on DFT's own forces (at most 0.06 eV/Å, or 0.08 in the other relaxed methods).", "definitions": "A cluster is heaped if an atom sits on top of others, or stands over 1.2 Å above one and clearly further from the slab, so an upright one counts. Any other is called flat, and can be tilted, puckered or even three-dimensional. Either may be a saddle. One under which a bond of the slab has parted counts apart, as reacted. Reactions, alloying and defects weren't searched for. But for their difference, the energies are of the lower of flat and heaped, and a positive binding is a gain.", "known_errors": "This method missed our own marks against measurements. In r²SCAN+rVV10, dimers' binding on metals had a median error of 47% (0.09 eV; always guessing the measured median gives 34%), too strong in 6 of 14, with the right sign in 10 of 11 changes over 0.1 eV. Lone atoms' binding, nearly all on metals, had a median error of 26% (0.53 eV; always guessing the measured median gives 15%), too strong in 21 of 26, with the right sign in 48 of 62 changes over 0.1 eV. Whether the flat cluster of six is the lower gave the observed wetting in 50 of 59 pairs, and wrongly said 'wets' in 9 and 'does not wet' in 0, while guessing that metals alone are wetted gets 50. No nitride, silica or passivated face was among these. A search of twice the effort from another seed, on 25 random pairs of this sort, ended over 0.1 eV lower for 8 of 129 structures and as much higher for 1 (by at most 1.2 eV, or 11% of that one's binding against free atoms). It found 6 forms that the first hadn't, and missed 3. With a denser mesh (and a metal one layer thicker) or a wider sheet, the binding per atom of 12 clusters of four against free atoms moved by at most 0.09 eV (2%). Heaped less flat moved by at most 0.11 eV (10% of its mean size), but for one case whose new search missed the lowest heap, by 2.0 eV.", "doubts": ["Some of these results are doubtful; see the notes after them."], "energies_eV": {"heaped less flat, for the whole cluster (positive if flat is lower)": {"r²SCAN+rVV10": 0.16, "rev-vdW-DF2": 0.2, "HSE06+D3(BJ)": 0.21}, "binding per atom, against lone adatoms": {"r²SCAN+rVV10": 1.47, "PBEsol": 1.62, "rev-vdW-DF2": 1.38, "HSE06+D3(BJ)": 1.27}, "binding of the last atom, against a lone adatom": {"r²SCAN+rVV10": 2.31, "PBEsol": 2.52, "rev-vdW-DF2": 2.21}, "energy per atom over the bulk metal": {"r²SCAN+rVV10": 1.46, "PBEsol": 1.42, "rev-vdW-DF2": 1.23}, "binding per atom, against free atoms": {"r²SCAN+rVV10": 1.71, "PBEsol": 1.67, "rev-vdW-DF2": 1.53, "HSE06+D3(BJ)": 1.52}, "binding against two clusters, of 4 and 2 atoms": {"r²SCAN+rVV10": 2.22, "PBEsol": 2.35, "rev-vdW-DF2": 2.02, "HSE06+D3(BJ)": 2.05}, "binding against two clusters, of 3 and 3 atoms": {"r²SCAN+rVV10": 3.32, "PBEsol": 3.52, "rev-vdW-DF2": 3.17}}, "agreement_on_the_sign": {"heaped less flat, for the whole cluster (positive if flat is lower)": "all 3 methods agree", "binding per atom, against lone adatoms": "all 4 methods agree"}, "changes_of_form": ["In PBEsol the flat cluster became heaped."], "structures_in_r²SCAN+rVV10": {"surface_cell_ang": [[12.86, 0.0], [-2.05, 12.69]], "flat": {"shape": "planar", "raised_atoms": 0, "distances_between_neighbours_ang": [2.64, 2.64, 2.65, 2.65, 2.67, 2.67, 2.72, 2.72, 2.74], "each_atom's_nearest_in_the_slab_ang": ["F 2.73", "F 3.08", "F 2.98", "F 2.77", "F 3.18, O 3.58, F 3.60, O 3.64", "F 3.22"], "heights_over_the_clean_slab's_highest_atom_but_H_ang": [1.72, 1.86, 1.73, 1.96, 1.41, 1.74], "largest_move_of_a_slab_atom_but_H_ang": 0.22, "bader_charge_e": 0.16, "atoms'_Hirshfeld_moments_muB": [0.0, 0.0, 0.0, 0.0, 0.0, 0.0], "moment_of_the_cell_muB": 0.0, "highest_filled_and_lowest_empty_level_on_the_mesh_from_the_vacuum_eV": [-5.08, -2.95], "binding_within_the_cluster_lifted_off_and_frozen_eV": 9.43, "binding_of_that_frozen_cluster_to_the_slab_eV": 0.83, "distance_to_its_periodic_image_ang": 8.0, "atoms_from_its_middle_ang": ["Ag 2.03 2.27 -0.02", "Ag 1.55 -0.32 0.12", "Ag -0.50 1.50 -0.01", "Ag -1.05 -1.15 0.23", "Ag -2.98 0.60 -0.33", "Ag 0.95 -2.90 0.00"], "nearest_slab_atoms_ang": ["F 3.30 3.99 -1.72", "F -2.22 -2.57 -1.84", "F -0.42 3.47 -2.23", "F 3.51 0.20 -2.19", "F -5.83 0.77 -1.73", "F 1.58 -5.55 -1.72"]}, "heaped": {"shape": "three-dimensional", "raised_atoms": 1, "distances_between_neighbours_ang": [2.65, 2.65, 2.65, 2.65, 2.66, 2.77, 2.77, 2.77, 2.77, 2.78], "each_atom's_nearest_in_the_slab_ang": ["F 3.26", "F 3.64", "O 2.80, F 3.15", "F 3.16, F 3.20", "O 2.90", "F 3.20, F 3.28"], "heights_over_the_clean_slab's_highest_atom_but_H_ang": [1.69, 2.79, 1.03, 1.92, 1.16, 2.31], "largest_move_of_a_slab_atom_but_H_ang": 0.22, "bader_charge_e": 0.16, "atoms'_Hirshfeld_moments_muB": [0.0, 0.0, 0.0, 0.0, 0.0, 0.0], "moment_of_the_cell_muB": 0.0, "highest_filled_and_lowest_empty_level_on_the_mesh_from_the_vacuum_eV": [-4.92, -3.08], "binding_within_the_cluster_lifted_off_and_frozen_eV": 9.3, "binding_of_that_frozen_cluster_to_the_slab_eV": 0.8, "distance_to_its_periodic_image_ang": 8.6, "atoms_from_its_middle_ang": ["Ag -1.59 1.74 -0.12", "Ag -0.18 -0.22 0.97", "Ag -2.04 -0.90 -0.79", "Ag 2.32 -0.42 0.10", "Ag 0.38 -2.25 -0.66", "Ag 1.10 2.04 0.49"], "nearest_slab_atoms_ang": ["O -3.32 -0.48 -3.24", "O 0.41 -3.62 -3.21", "F -4.81 -2.00 -1.82", "F 4.29 1.14 -1.82", "F 0.74 0.76 -2.41", "F -3.04 3.74 -2.25", "F 0.58 4.31 -1.82"]}}, "states_in_HSE06+D3(BJ)": {"flat": {"moment_of_the_cell_muB": 0.0, "highest_filled_and_lowest_empty_level_on_the_mesh_from_the_vacuum_eV": [-5.16, -2.7]}, "heaped": {"moment_of_the_cell_muB": 0.0, "highest_filled_and_lowest_empty_level_on_the_mesh_from_the_vacuum_eV": [-4.99, -2.8]}, "clean slab": {"band_edges_from_the_vacuum_on_a_2x2_mesh_through_Gamma_eV": [-10.29, -2.06]}, "D3's_part_of_heaped_less_flat_which_can_jump_with_coordination_eV": -0.02}, "lone_adatom": {"binding_against_the_free_atom_eV": {"r²SCAN+rVV10": 0.24, "PBEsol": 0.05, "rev-vdW-DF2": 0.15, "HSE06+D3(BJ)": 0.25}, "in_r²SCAN+rVV10": {"each_atom's_nearest_in_the_slab_ang": ["O 3.20, F 3.37, O 3.38, O 3.39, O 3.48, F 3.50"], "heights_over_the_clean_slab's_highest_atom_but_H_ang": [0.77], "largest_move_of_a_slab_atom_but_H_ang": 0.02, "bader_charge_e": 0.07, "atoms'_Hirshfeld_moments_muB": [0.8], "moment_of_the_cell_muB": 1.0, "highest_filled_and_lowest_empty_level_on_the_mesh_from_the_vacuum_eV": [-5.0, -3.79]}}, "free_atom's_unpaired_electrons": {"r²SCAN+rVV10": 1.0, "PBEsol": 1.0, "rev-vdW-DF2": 1.0, "HSE06+D3(BJ)": 1.0}, "bulk_metal_cohesive_energy_eV": {"r²SCAN+rVV10": 3.17, "PBEsol": 3.09, "rev-vdW-DF2": 2.77}, "clean_slab_in_r²SCAN+rVV10": {"band_edges_from_the_vacuum_on_a_2x2_mesh_through_Gamma_eV": [-9.39, -2.32]}, "other_runs": "Those of the lone adatom, the clean slab and the other references are in this pair's record of two atoms, and each smaller cluster's in its own.", "notes_on_the_results": {"doubts": ["The program questioned the state or energy of the flat cluster of 5 in r²SCAN+rVV10 (unconfirmed_state), the flat cluster of 5 in PBEsol (unconfirmed_state) and the flat cluster of 5 in rev-vdW-DF2 (unconfirmed_state)."]}, "run_times": ["relaxations with a learned potential, and not DFT, 5 runs (110 atoms): 2 to 26 s each on one shared H100.", "search for a cluster's structures on the learned potential PET-MAD-S v1.6.0 (110 atoms): 822 s on 8 vCPUs (AMD EPYC).", "search for a cluster's structures on the learned potential PET-OMat-S v1.0.0 (110 atoms): 579 s on 8 vCPUs (AMD EPYC).", "r²SCAN+rVV10 points of a first look at a cluster, in the DFT code, 10 runs (110 atoms): 111 to 514 s each on 8 vCPUs (AMD EPYC, AMD EPYC 9755, Intel Xeon).", "r²SCAN+rVV10 points of a first look at a cluster (first steps chosen on PET-MAD-S v1.6.0, corrected to them), in the DFT code, 5 runs (110 atoms): 182 to 472 s each on 8 vCPUs (AMD EPYC, AMD EPYC 9755, Intel Xeon).", "r²SCAN+rVV10 points of a first look at a cluster (first steps chosen on PET-OMat-S v1.0.0, corrected to them), in the DFT code, 5 runs (110 atoms): 141 to 317 s each on 8 vCPUs (AMD EPYC, AMD EPYC 9755, Intel Xeon).", "r²SCAN+rVV10 points that relax a cluster (first steps chosen on PET-MAD-S v1.6.0, corrected to them), in the DFT code, 4 runs (110 atoms): 45 to 153 s each on 8 vCPUs (AMD EPYC, Intel Xeon).", "r²SCAN+rVV10 points that relax a cluster, in the DFT code, 4 runs (110 atoms): 93 to 178 s each on 8 vCPUs (AMD EPYC, AMD EPYC 9755, Intel Xeon).", "r²SCAN+rVV10 points that relax a cluster, with the search for lower states (first steps chosen on PET-MAD-S v1.6.0, corrected to them), in the DFT code, 3 runs (110 atoms): 250 to 851 s each on 16 vCPUs (AMD EPYC, Intel Xeon, Intel Xeon 6975P-C).", "r²SCAN+rVV10 points that relax a cluster, with the search for lower states, in the DFT code (110 atoms): 181 s on 16 vCPUs (AMD EPYC).", "PBEsol points that relax a cluster, with the search for lower states (first steps chosen on PET-MAD-S v1.6.0, corrected to them), in the DFT code, 2 runs (110 atoms): 164 to 574 s each on 16 vCPUs (AMD EPYC, Intel Xeon).", "rev-vdW-DF2 points that relax a cluster, with the search for lower states (first steps chosen on PET-MAD-S v1.6.0, corrected to them), in the DFT code, 2 runs (110 atoms): 171 to 267 s each on 16 vCPUs (AMD EPYC, Intel Xeon 6975P-C).", "HSE06+D3(BJ) single point of a cluster on its slab, with the search for lower states, in the DFT code, 2 runs (110 atoms): 1,688 to 2,305 s each on 32 vCPUs (AMD EPYC 9755).", "r²SCAN+rVV10 single points of a cluster lifted off its slab, with the search for lower states, in the DFT code, 2 runs (6 atoms): 72 to 158 s each on 8 vCPUs (AMD EPYC 9755, Intel Xeon)."]}